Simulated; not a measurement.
{"formula": "LiScP2S6", "space_group": "P-31c", "property": "band gap", "method": {"name": "HSE06, without phonons or spin–orbit coupling, but for the values that name the coupling", "program": "dft", "known_error": "In our tests on 150 semiconductors to which it gave 1 to 4 eV, HSE06 missed the measured gap by 0.3 eV on average, and was up to about 1 eV too narrow in ionic ones."}, "notes": ["HSE06's band edges were sought on its k-mesh, at points where the ground state's bands lie at or near their edges, and where its own levels pointed to a narrower gap. So a place that symmetry doesn't fix is usually taken from those bands, and is only rough.", "Coordinates of k are in the reciprocal axes of the conventional cell."], "values": {"band_gap_eV": 3.05, "gap_type": "indirect", "valence_top_at": "M", "conduction_bottom_at": "near k = (0.35, 0.3, 0.09)", "least_direct_gap_eV": 3.18, "least_direct_gap_at": "near k = (0.35, 0.25, 0.01)", "band_gap_with_spin_orbit_eV": 3.05}, "structure": {"cell": {"a": 6.107, "c": 12.87}, "sites": [["Li", "2c", "1/3", "2/3", 0.25], ["Sc", "2a", 0, 0, 0.25], ["P", "4f", "1/3", "2/3", 0.6651], ["S", "12i", 0.0183, 0.3403, 0.6236]], "relaxed_in": "r²SCAN+rVV10", "starting_structure": "a guess, made by putting other elements into another crystal's structure, and relaxing or resizing it with learned potentials"}, "ground_state": {"method": "r²SCAN+rVV10", "program": "dft", "energy_above_hull_meV_per_atom": 0, "band_gap_eV": 2.34, "magnetic_order": "none"}, "notes_on_the_results": {"notes": ["Spin–orbit coupling doesn't change the gap in r²SCAN on this structure, and so is taken not to change HSE06's."]}, "run_times": {"this_property": ["HSE06 single point with band energies (20 atoms, 32 k-points, bands at 2 k-points): 28 s on 16 vCPUs (AMD EPYC).", "r²SCAN single point, 2 runs (20 atoms): 16 s (32 k-points) and 26 s (108 k-points) on 4 vCPUs (Intel Xeon).", "r²SCAN single point with band energies, 3 runs (20 atoms, 32 k-points): from 7 s (bands at 39 k-points) to 10 s (bands at 53 k-points) on 16 vCPUs (AMD EPYC), summing to 25 s.", "r²SCAN+SOC single point with band energies (20 atoms, 32 k-points, with a search for the band edges over many further k-points): 9 s on 16 vCPUs (AMD EPYC).", "Together these used 19 vCPU-minutes.", "Of these, the runs added for a study of the band edges with spin–orbit coupling (methods run: r²SCAN, r²SCAN+SOC) used 12 vCPU-minutes.", "A calculation may also rest on runs that weren't added for it."]}}